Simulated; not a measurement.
{"property": "nucleation of a metal on a surface: a small cluster, flat against heaped", "metal": "W", "atoms": 3, "substrate": "bare α-Al₂O₃(0001)", "series": ["W clusters on bare α-Al₂O₃(0001), by the number of atoms", "Clusters of 3 atoms on bare α-Al₂O₃(0001), by the metal", "Clusters of 3 W atoms, by the substrate"], "slab": "The slab was cut from the bulk crystal, with 4 Al–O₃–Al layers, of which the lowest is held. Its back is bare and relaxed. Its cell has 140 atoms.", "method": "Plane-wave PAW DFT, with a dipole correction, a 2×2 k-mesh and 0.03 eV of Gaussian smearing, from which the energies are extrapolated to none. r²SCAN+rVV10 (cutoff 570 eV) chose the structures. PBEsol (510 eV) and rev-vdW-DF2 (510 eV) relaxed those again wherever they give a value, with no wider search. All are on r²SCAN+rVV10's lattice. In the DFT code each final energy had a search for lower electronic states with collinear spins, which doesn't try every magnetic order. There is no spin–orbit, zero-point or thermal term, and no vibrations were calculated. The free atom is in each method's lowest state, which needn't be the real atom's.", "search": "The learned potentials PET-MAD-S v1.6.0 and PET-OMat-S v1.0.0 (with D3) and a third one relaxed 390 random, grown and altered starts, and any that split or came within 4.3 Å of its periodic image was dropped. r²SCAN+rVV10 at 450 eV on a 1×1 k-mesh shifted off Γ began to relax 16 of their low structures, and went on with 6, of which 2 had the full settings. A potential also chose some of the relaxations' steps, but every structure here ends on DFT's own forces (at most 0.06 eV/Å, or 0.08 in the other relaxed methods).", "definitions": "A cluster is heaped if an atom sits on top of others, or stands over 1.2 Å above one and clearly further from the slab, so an upright one counts. Any other is called flat, and can be tilted, puckered or even three-dimensional. Either may be a saddle. One under which a bond of the slab has parted counts apart, as reacted. Reactions, alloying and defects weren't searched for. But for their difference, the energies are of the lower of flat and heaped, and a positive binding is a gain.", "known_errors": "This method missed our own marks against measurements. In r²SCAN+rVV10, dimers' binding on metals had a median error of 47% (0.09 eV; always guessing the measured median gives 34%), too strong in 6 of 14, with the right sign in 10 of 11 changes over 0.1 eV. Lone atoms' binding, nearly all on metals, had a median error of 26% (0.53 eV; always guessing the measured median gives 15%), too strong in 21 of 26, with the right sign in 48 of 62 changes over 0.1 eV. Whether the flat cluster of six is the lower gave the observed wetting in 50 of 59 pairs, and wrongly said 'wets' in 9 and 'does not wet' in 0, while guessing that metals alone are wetted gets 50. No nitride, silica or passivated face was among these. A search of twice the effort from another seed, on 25 random pairs of this sort, ended over 0.1 eV lower for 8 of 129 structures and as much higher for 1 (by at most 1.2 eV, or 11% of that one's binding against free atoms). It found 6 forms that the first hadn't, and missed 3. With a denser mesh (and a metal one layer thicker) or a wider sheet, the binding per atom of 12 clusters of four against free atoms moved by at most 0.09 eV (2%). Heaped less flat moved by at most 0.11 eV (10% of its mean size), but for one case whose new search missed the lowest heap, by 2.0 eV.", "doubts": ["Some of these results are doubtful; see the notes after them."], "note": "Its flat form's atoms differ in height by 1.6 Å, so that form isn't a level layer.", "energies_eV": {"heaped less flat, for the whole cluster (positive if flat is lower)": {"r²SCAN+rVV10": 0.4, "PBEsol": 0.36, "rev-vdW-DF2": 0.18}, "binding per atom, against lone adatoms": {"r²SCAN+rVV10": 2.31, "PBEsol": 2.87, "rev-vdW-DF2": 2.67}, "binding of the last atom, against a lone adatom": {"r²SCAN+rVV10": 4.01, "PBEsol": 4.91, "rev-vdW-DF2": 4.54}, "energy per atom over the bulk metal": {"r²SCAN+rVV10": 3.8, "PBEsol": 3.73, "rev-vdW-DF2": 3.54}, "binding per atom, against free atoms": {"r²SCAN+rVV10": 4.55, "PBEsol": 5.41, "rev-vdW-DF2": 5.19}}, "agreement_on_the_sign": {"heaped less flat, for the whole cluster (positive if flat is lower)": "all 3 methods agree", "binding per atom, against lone adatoms": "all 3 methods agree"}, "structures_in_r²SCAN+rVV10": {"surface_cell_ang": [[12.58, 0.0], [-6.29, 10.89]], "flat": {"shape": "planar", "raised_atoms": 0, "distances_between_neighbours_ang": [2.27, 2.33, 2.4], "each_atom's_nearest_in_the_slab_ang": ["Al 2.62", "O 2.19, O 2.23, O 2.34", "O 2.26, O 2.54"], "heights_over_the_clean_slab's_highest_atom_but_H_ang": [3.09, 1.48, 1.73], "largest_move_of_a_slab_atom_but_H_ang": 0.66, "bader_charge_e": 0.37, "atoms'_Hirshfeld_moments_muB": [0.1, 0.7, -0.8], "moment_of_the_cell_muB": 0.0, "highest_filled_and_lowest_empty_level_on_the_mesh_from_the_vacuum_eV": [-3.99, -2.83], "binding_within_the_cluster_lifted_off_and_frozen_eV": 7.97, "binding_of_that_frozen_cluster_to_the_slab_eV": 5.69, "distance_to_its_periodic_image_ang": 10.3, "atoms_from_its_middle_ang": ["W -0.08 0.92 0.99", "W 1.19 -0.34 -0.62", "W -1.11 -0.58 -0.37"], "nearest_slab_atoms_ang": ["O 1.19 1.12 -2.26", "O 0.37 -1.31 -2.45", "O -1.52 0.66 -2.21", "O 2.82 -0.82 -2.23", "O -2.28 -1.86 -2.23", "Al -0.32 1.85 -1.45", "Al 0.59 -2.88 -1.53", "Al -1.18 -0.81 -3.24", "Al 1.46 -0.31 -3.58"]}, "heaped": {"shape": "planar", "raised_atoms": 1, "distances_between_neighbours_ang": [2.26, 2.36, 2.36], "each_atom's_nearest_in_the_slab_ang": ["Al 2.82", "O 2.09, O 2.18, O 2.30", "Al 2.75"], "heights_over_the_clean_slab's_highest_atom_but_H_ang": [3.07, 1.43, 2.98], "largest_move_of_a_slab_atom_but_H_ang": 0.64, "bader_charge_e": 0.1, "atoms'_Hirshfeld_moments_muB": [0.4, 0.0, -0.5], "moment_of_the_cell_muB": 0.0, "highest_filled_and_lowest_empty_level_on_the_mesh_from_the_vacuum_eV": [-4.04, -2.82], "binding_within_the_cluster_lifted_off_and_frozen_eV": 8.03, "binding_of_that_frozen_cluster_to_the_slab_eV": 5.24, "distance_to_its_periodic_image_ang": 10.4, "atoms_from_its_middle_ang": ["W -0.17 -1.18 0.58", "W 0.78 0.04 -1.07", "W -0.61 1.13 0.49"], "nearest_slab_atoms_ang": ["O -0.23 -0.75 -2.71", "O 2.27 -0.29 -2.62", "O 0.60 1.64 -2.70", "Al -0.95 2.24 -2.01", "Al -0.05 -2.43 -1.94", "Al 0.84 0.21 -4.00"]}}, "lone_adatom": {"binding_against_the_free_atom_eV": {"r²SCAN+rVV10": 2.24, "PBEsol": 2.54, "rev-vdW-DF2": 2.53}, "in_r²SCAN+rVV10": {"each_atom's_nearest_in_the_slab_ang": ["O 2.05, O 2.11, O 2.23"], "heights_over_the_clean_slab's_highest_atom_but_H_ang": [1.35], "largest_move_of_a_slab_atom_but_H_ang": 0.59, "bader_charge_e": 0.43, "atoms'_Hirshfeld_moments_muB": [2.3], "moment_of_the_cell_muB": 2.0, "highest_filled_and_lowest_empty_level_on_the_mesh_from_the_vacuum_eV": [-4.52, -3.41]}}, "free_atom's_unpaired_electrons": {"r²SCAN+rVV10": 6.0, "PBEsol": 6.0, "rev-vdW-DF2": 6.0, "HSE06+D3(BJ)": 6.0}, "bulk_metal_cohesive_energy_eV": {"r²SCAN+rVV10": 8.35, "PBEsol": 9.14, "rev-vdW-DF2": 8.73}, "clean_slab_in_r²SCAN+rVV10": {"band_edges_from_the_vacuum_on_a_3x3_mesh_through_Gamma_eV": [-6.64, -1.28]}, "other_runs": "Those of the lone adatom, the clean slab and the other references are in this pair's record of two atoms, and each smaller cluster's in its own.", "notes_on_the_results": {"doubts": ["The program questioned the state or energy of the heaped cluster of 2 in HSE06+D3(BJ) (dispersion_reference_change, unconfirmed_state)."]}, "run_times": ["relaxations with a learned potential, and not DFT, 4 runs (143 atoms): 1 to 20 s each on one shared H100.", "search for a cluster's structures on the learned potential PET-MAD-S v1.6.0 (143 atoms): 703 s on 8 vCPUs (AMD EPYC).", "search for a cluster's structures on the learned potential PET-OMat-S v1.0.0 (143 atoms): 819 s on 8 vCPUs (Intel Xeon).", "r²SCAN+rVV10 points of a first look at a cluster, in the DFT code, 8 runs (143 atoms): 195 to 347 s each on 8 vCPUs (AMD EPYC).", "r²SCAN+rVV10 points of a first look at a cluster (first steps chosen on PET-OMat-S v1.0.0, corrected to them), in the DFT code, 4 runs (143 atoms): 242 to 392 s each on 8 vCPUs (AMD EPYC).", "r²SCAN+rVV10 points of a first look at a cluster (first steps chosen on PET-MAD-S v1.6.0, corrected to them), in the DFT code, 4 runs (143 atoms): 194 to 261 s each on 8 vCPUs (AMD EPYC).", "r²SCAN+rVV10 points that relax a cluster (first steps chosen on PET-MAD-S v1.6.0, corrected to them), in the DFT code, 2 runs (143 atoms): 142 to 255 s each on 8 vCPUs (AMD EPYC).", "r²SCAN+rVV10 points that relax a cluster, in the DFT code, 4 runs (143 atoms): 161 to 209 s each on 8 vCPUs (AMD EPYC).", "r²SCAN+rVV10 points that relax a cluster, with the search for lower states (first steps chosen on PET-MAD-S v1.6.0, corrected to them), in the DFT code, 2 runs (143 atoms): 432 to 611 s each on 16 vCPUs (AMD EPYC).", "PBEsol points that relax a cluster, with the search for lower states (first steps chosen on PET-MAD-S v1.6.0, corrected to them), in the DFT code, 2 runs (143 atoms): 237 to 705 s each on 16 vCPUs (AMD EPYC).", "rev-vdW-DF2 points that relax a cluster, with the search for lower states (first steps chosen on PET-MAD-S v1.6.0, corrected to them), in the DFT code, 2 runs (143 atoms): 315 to 319 s each on 16 vCPUs (AMD EPYC).", "r²SCAN+rVV10 single points of a cluster lifted off its slab, with the search for lower states, in the DFT code, 2 runs (3 atoms): 182 to 201 s each on 8 vCPUs (AMD EPYC)."]}